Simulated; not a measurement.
{"material": "R-3m Y₂C(0001) on P4₂/nmc HfO₂(101)", "family": "metals on semiconductors and insulators", "design": {"substrate": "HfO2 P4_2/nmc", "film": "Y2C", "fit": 1}, "method": "One abrupt interface between two stoichiometric slabs in vacuum, at 0 K, with the film strained to the substrate. Indices are on the axes of each space group's standard setting. Each crystal was relaxed beforehand in r²SCAN+rVV10 in VASP. The learned potential PET-MAD ranked its faces and endings, and with D3 chose the arrangement, and but for magnetic metals and some other magnets set the film's thinning and inner displacements and each slab's far face, which DFT holds as they are. r²SCAN+rVV10 in our DFT code (PAW, 480 eV, dipole correction) relaxed up to 6 Å on each side of the interface, and the same atoms of each slab alone, for up to three pairs of endings. The values are those of the pair with the highest work of separation less the cost of its two cuts, which is the potential's less what the bare slabs gain in DFT. Band edges are those of the unstrained bulk crystals in HSE06, plus any spin–orbit shift from r²SCAN in VASP, lined up by the atoms' potentials in each slab's middle, and followed to the interface along any field there.", "check_against_measurements": {"summary": "The barriers were compared with published measurements on 249 pairs, whatever face was measured and with a pair's two barriers related by its measured gap, and were 0.45 eV off for electrons and 0.53 for holes (root mean square), with the largest misses on wide gaps. Their differences between two substrates under one metal beat predicting none, though for electrons only narrowly without the gaps of over 5 eV, but those between two metals on one substrate didn't: they were 0.44 eV off against 0.38, though 70% of those measured at 0.2 eV or more had the right sign. The works were compared with those of 62 pairs, mostly from liquid drops on ceramics or glass and then raised by 28% (the median by which the solid metals' calculated surface energies exceed their liquids' measured surface tensions), and were 0.76 J/m² too high on average, most of all on nitrides, SiC and diamond, and their differences were worse than predicting none (1.04 against 0.54 J/m²). The dipole is unchecked. Where two metals' barriers were calculated to differ by 0.65 eV or more, the measured difference was typically a third of that, so a ranking of metals is the calculation's, and may not hold in real contacts. The 25 electron barriers that were calculated at 0.6 eV or less, with 1.5 eV or more for holes, were 0.5 eV too low on average. About a fifth of the library was added after this comparison: most of its magnets, ordered alloys and semimetals, every crystal of over 24 atoms, and those with Pr, Nd or a noble gas. Eleven electron barriers with those metals, seven of them Cr's, were then 0.77 eV off, or 0.43 without Cr on BN, which was 2.2 eV too low. Three more were stopped unfinished.", "properties": {"electron barrier": {"bar": "missed, with an error in a change of substrate of 0.63 eV, against a bar of 0.40 and 1.31 for predicting no change", "least_change_taken_as_resolved": "0.65 eV"}, "hole barrier": {"bar": "missed, with an error in a change of substrate of 0.80 eV, against a bar of 0.40 and 1.71 for predicting no change", "least_change_taken_as_resolved": "0.8 eV"}}, "failed": {"a barrier's change between two metals on one substrate": "an error of 0.44 eV, against a bar of 0.40 and 0.38 for predicting no change", "work of separation": "an error in a change of 1.04 J/m², against a bar of 0.45 and 0.54 for predicting no change"}}, "known_limit": "Against measurements of liquid metals on crystals with a gap, this method's works of separation did worse than predicting no change. They are those of ideal, clean faces, and can be many times the measured ones, above all on diamond, SiC and nitrides.", "warnings": ["Nothing tests how far the two crystals would react in time, or whether this interface could be grown. Other faces, endings or oxygen contents can give very different values."], "caution": "Some of these results are doubtful; see the notes after them.", "substrate": {"formula": "HfO2", "space_group": "P4_2/nmc", "lattice_lengths_A": [3.564, 3.564, 5.152], "face": "(101)", "cells_in_the_ending": 1, "outer_planes_before_relaxing": "O₂, Hf₂ at 0.9 Å, O₂ at 1.6 Å, O₂ at 3.1 Å", "on_the_relaxed_bare_face": "each element's outermost atom lies at a depth of 0.0 Å for O and 0.8 Å for Hf", "hse06_gap_eV": 6.3, "r2scan_rvv10_gap_without_spin_orbit_coupling_eV": 5.16, "spin_orbit_coupling_included": true, "bare_ionisation_energy_eV": 8.32, "bare_electron_affinity_eV": 2.02}, "film": {"formula": "Y2C", "space_group": "R-3m", "lattice_lengths_A": [3.61, 3.61, 18.305], "face": "(0001)", "cells_in_the_ending": 1, "outer_planes_before_relaxing": "Y, C at 1.3 Å, Y at 2.7 Å", "on_the_relaxed_bare_face": "each element's outermost atom lies at a depth of 0.0 Å for Y and 1.2 Å for C", "note": "The lattice lengths are the unstrained crystal's, and the bare levels the strained film's.", "bare_work_function_eV": 4.05}, "fit": "2 cells of Y₂C(0001) on 1 of HfO₂(101), with [1-210] along [010], in 22.3 Å² and 54 atoms; the film is strained by +0.2% and −1.3% in the plane and +0.6% along its normal", "values": {"electron_barrier_eV": 0.38, "hole_barrier_eV": 5.92, "work_of_separation_J_per_m2": 1.84, "shortest_distance_across_A": 2.37, "interface_dipole_eV": 1.64}, "standard_errors": {"electron_barrier_eV": 0.2, "hole_barrier_eV": 0.2, "interface_dipole_eV": 0.2}, "definitions": {"electron_barrier_eV": "The substrate's conduction edge less the Fermi level.", "hole_barrier_eV": "The Fermi level less the substrate's valence edge.", "work_of_separation_J_per_m2": "The energy to part the interface into two relaxed slabs, with the film still strained.", "shortest_distance_across_A": "The shortest distance between an atom of the substrate and one of the film.", "interface_dipole_eV": "How far joining raises the film's levels against the substrate's, from where a common vacuum level puts them.", "standard_errors": "Rough allowances for tied endings, a field in a slab, charge in r²SCAN's bands or a semimetal's gap on the k-mesh. They aren't statistical, and leave out the method's own error."}, "search": ["the learned potential PET-MAD, with D3's dispersion, relaxed 32 placings, and has a work of separation of 2.37 J/m² for this one", "HfO₂ ends, before relaxing and in one cell of its face, in O₂, Hf₂ at 0.9 Å, O₂ at 1.6 Å, O₂ at 3.1 Å", "Y₂C ends, before relaxing and in one cell of its face, in Y, C at 1.3 Å, Y at 2.7 Å"], "other_endings": [], "bonding": "shortest distance across 2.37 Å (Y–O, the film's atom first); contacts within 1.17 times their covalent radii and 0.7 Å of both atoms' shortest: Y–O 31.3 per nm² at 2.37–2.90 Å", "structure": {"cell_A": [[3.564, 0.0, 0.0], [0.0, 6.265, 0.0], [0.0, 0.0, 43.2]], "symbols": "O O Hf Hf O O O O Hf Hf O O O O Hf Hf O O O O Hf Hf O O O O Hf Hf O O O O Hf Hf O O O O Hf Hf O O Y C Y Y C Y Y C Y Y C Y", "substrate_atoms": 42, "positions_from_the_learned_potential_A": [[1.77, 5.68, 6.56], [0.0, 2.24, 6.76], [0.01, 4.52, 7.49], [1.78, 1.3, 7.39], [1.79, 3.64, 8.07], [3.56, 0.11, 8.32], [1.78, 1.51, 9.46], [0.0, 4.26, 9.72], [0.0, 0.28, 10.36], [1.78, 3.38, 10.32], [1.78, 5.68, 10.94], [0.0, 2.15, 11.21], [1.78, 3.57, 12.4], [0.0, 0.02, 12.69], [0.0, 2.3, 13.28], [1.78, 5.43, 13.28], [1.78, 1.45, 13.87], [0.0, 4.17, 14.15], [1.78, 5.59, 15.33], [0.0, 2.05, 15.62], [0.0, 4.33, 16.21], [1.78, 1.2, 16.21], [1.78, 3.47, 16.8], [0.0, 6.2, 17.08], [1.78, 1.36, 18.26], [0.0, 4.08, 18.55], [0.0, 0.09, 19.14], [1.78, 3.22, 19.14], [1.78, 5.5, 19.73], [0.0, 1.96, 20.01], [1.79, 3.36, 21.23], [3.56, 6.2, 21.64], [3.56, 2.13, 22.02], [1.78, 5.2, 22.07], [1.78, 1.48, 22.95], [0.01, 3.98, 22.97], [1.79, 5.41, 24.17], [3.56, 2.13, 25.01], [0.01, 4.27, 25.03], [1.77, 1.02, 25.04], [1.78, 3.73, 26.16], [0.01, 6.11, 26.09], [3.52, 2.28, 36.64], [1.73, 3.33, 35.34], [3.52, 4.37, 33.96], [1.79, 3.34, 30.46], [0.0, 4.37, 29.15], [3.56, 2.29, 27.75], [1.74, 5.42, 36.64], [3.52, 0.2, 35.34], [1.74, 1.24, 33.96], [0.0, 0.22, 30.47], [1.78, 1.28, 29.16], [1.79, 5.43, 27.81]], "relaxed_positions_A": [[1.77, 5.68, 6.56], [0.0, 2.24, 6.76], [0.01, 4.52, 7.49], [1.78, 1.3, 7.39], [1.79, 3.64, 8.07], [3.56, 0.11, 8.32], [1.78, 1.51, 9.46], [0.0, 4.26, 9.72], [0.0, 0.28, 10.36], [1.78, 3.38, 10.32], [1.78, 5.68, 10.94], [0.0, 2.15, 11.21], [1.78, 3.57, 12.4], [0.0, 0.02, 12.69], [0.0, 2.3, 13.28], [1.78, 5.43, 13.28], [1.78, 1.45, 13.87], [0.0, 4.17, 14.15], [1.78, 5.59, 15.33], [0.0, 2.05, 15.62], [0.0, 4.33, 16.21], [1.78, 1.2, 16.21], [1.78, 3.47, 16.8], [0.0, 6.2, 17.08], [1.78, 1.36, 18.26], [0.0, 4.08, 18.55], [0.0, 0.09, 19.14], [1.78, 3.22, 19.14], [1.78, 5.5, 19.73], [0.0, 1.96, 20.01], [1.78, 3.37, 21.19], [3.56, 6.18, 21.63], [3.56, 2.11, 22.06], [1.78, 5.18, 22.12], [1.78, 1.55, 23.0], [0.0, 3.97, 22.98], [1.78, 5.42, 24.15], [3.56, 2.13, 25.11], [-0.0, 4.26, 25.07], [1.77, 1.0, 25.11], [1.78, 3.77, 26.16], [0.01, 6.07, 26.12], [3.55, 2.24, 36.56], [1.77, 3.28, 35.26], [3.55, 4.33, 33.88], [1.78, 3.32, 30.43], [-0.0, 4.35, 29.14], [3.56, 2.24, 27.71], [1.77, 5.37, 36.56], [3.55, 0.15, 35.26], [1.77, 1.2, 33.88], [-0.0, 0.19, 30.49], [1.78, 1.23, 29.21], [1.78, 5.45, 27.84]], "largest_force_eV_per_A": 0.053}, "notes_on_the_results": {"warnings": ["The Fermi level has reached r²SCAN's own conduction band, whose carriers hold it back, so the barriers are less sure. The edges are read just behind the relaxed atoms."]}, "run_times": ["structure search with the learned potential PET-MAD and D3 (54 atoms): 112 s on 16 vCPUs (Intel Xeon).", "r²SCAN+rVV10 potentials and edges of a bulk crystal in our DFT code (6 atoms): 4 s on 16 vCPUs (AMD EPYC).", "HSE06 band edges of a bulk crystal in our DFT code (6 atoms): 7 s on 16 vCPUs (AMD EPYC).", "r²SCAN+rVV10 relaxation of a slab in our DFT code, 2 runs (12 to 54 atoms): 102 to 1,890 s each on 16 vCPUs (Intel Xeon).", "r²SCAN+rVV10 single point of a slab in our DFT code, 2 runs (12 to 54 atoms): 17 to 1,542 s each on 16 vCPUs (AMD EPYC, Intel Xeon).", "r²SCAN+rVV10 relaxation of a slab in our DFT code (42 atoms): 72 s on 16 vCPUs (Intel Xeon).", "r²SCAN+rVV10 single point of a slab in our DFT code (42 atoms): 88 s on 16 vCPUs (Intel Xeon)."]}